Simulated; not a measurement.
{"property": "migration barrier, by several methods", "host": "GaSb", "host_structure": "zinc-blende", "defect": "interstitial K", "charge": 1, "unpaired_electrons": 0, "definition": "The highest point of the lowest path that was found on which the guest can travel without end in at least one direction, counted from the defect's lowest form (a form is a relaxed local minimum), at a fixed charge and spin. As for diffusion in equilibrium, the path needn't pass through that form, though a guest that starts there has to get out of it first. The guest may take a host atom's site while that atom stays beside it (within 3.3 Å for the lowest form, unless the path has a lower one, and about 4.7 Å on the way, or 0.3 Å more in the larger cell). It leaves out the energy to form the defect, and any trapping at others. That path is r²SCAN's, for travel in all three dimensions. Only this charge was tried. It needn't be the stable one at a given Fermi level.", "in_every_method": "The structures are r²SCAN's, in fixed supercells on the host's r²SCAN lattice, and the other methods' values are at those. A method shares the doubts of those that it builds on. There is no zero-point, thermal or spin–orbit term, and the two functionals have no added dispersion term. The values are for supercells with no spin polarisation, and a state with opposite moments on two parts of the defect can be lower. A charged cell has a uniform background, and no correction, which would nearly cancel in a barrier.", "check_against_measurements": "The measured barriers were of guests and vacancies, mostly in silicon, all under 2.1 eV, and none of a halogen. RPA+ and CCSD(T) came no nearer than r²SCAN. The search can miss a lower form or path, which no later method would mend, and a measured barrier can include trapping or be along a harder direction.", "methods": [{"method": "r²SCAN", "program": "dft", "how": "Plane-wave PAW DFT, on the host's r²SCAN lattice, with the supercell fixed and all atoms free. Forms were relaxed from many starts and joined by climbing-image elastic bands, in r²SCAN at 420 eV, in 64 sites with 2×2×2 k-points. The search then went on from its low forms and hops in 128 sites with one mean-value k-point. In all it took 44 relaxations and 16 bands in r²SCAN. r²SCAN's barrier is from single points on the deciding structures, at 520 eV with 2×2×2 k-points. Those runs were made earlier, and aren't among the times below.", "known_error": "It missed 20 measured barriers in covalent semiconductors by 0.11 eV on average (at worst 0.75 too low).", "barrier_eV": 1.47}, {"method": "HSE06", "program": "dft", "how": "r²SCAN's value, plus the change from r²SCAN to HSE06 in self-consistent single points, in 64 sites at 520 eV with 2×2×2 k-points.", "known_error": "It missed 20 measured barriers in covalent semiconductors by 0.14 eV on average (at worst 0.76 too low).", "barrier_eV": 1.49}, {"method": "RPA+ on r²SCAN's orbitals", "program": "dft", "how": "r²SCAN's value, plus the change from r²SCAN to exact exchange with random-phase correlation and a local short-range correction, evaluated once on r²SCAN's orbitals. That is for the whole cell of 64 sites at 500 eV, without the cores' correlation, at the one k-point (½, ½, 0).", "known_error": "It missed 19 measured barriers in covalent semiconductors by 0.11 eV on average (at worst 0.78 too low). Another k-point moved its change by up to 0.24 eV in a test with a small gap, and by 0.03 or less in four others.", "barrier_eV": 1.48, "each_run_with_its_scf": ["40.9 minutes on 32 vCPUs, with 29 GiB", "43.6 minutes on 32 vCPUs, with 29 GiB"]}, {"method": "RPA+ on HSE06's orbitals", "program": "dft", "how": "HSE06's value, plus the change from HSE06 to exact exchange with random-phase correlation and a local short-range correction, evaluated once on HSE06's orbitals. That is for the whole cell of 64 sites at 500 eV, without the cores' correlation, at the one k-point (½, ½, 0).", "known_error": "It missed 20 measured barriers in covalent semiconductors by 0.11 eV on average (at worst 0.77 too low). Other k-points moved its change by up to 0.05 eV in five hops in Si and Ge.", "barrier_eV": 1.48, "each_run_with_its_scf": ["50.8 minutes on 32 vCPUs, with 37 GiB", "51.4 minutes on 32 vCPUs, with 37 GiB"]}, {"method": "CCSD(T) embedded in RPA+", "program": "dft", "how": "The value in RPA+ on HSE06's orbitals, plus the change when coupled cluster with singles, doubles and perturbative triples replaces it for a region around the defect, in the same cell and at the same k-point. It keeps about 8 to 11 virtual natural orbitals for each occupied one, with an MP2 correction for more. The rest of the crystal stays in RPA+.", "known_error": "It missed 20 measured barriers in covalent semiconductors by 0.11 eV on average (at worst 0.73 too low). A larger region or more virtual orbitals moved it by up to 0.03 eV in five simple closed-shell hops.", "why_null": "It wasn't run, since a region of whole shells, with all the nearest neighbours of the atoms that change, would have over about 48 occupied orbitals, the limit that was set for these machines' memory.", "barrier_eV": null}], "structures": {"about": "r²SCAN's places in the smaller cell, in Å, of the atoms near the change, at the minimum and then at the saddle, where like atoms are paired by nearness. The saddle needn't lie beside the minimum, so the arrows needn't show a single hop, and an atom's periodic image may be nearer to the guest than the place that is shown.", "unit_cell_ang": [[6.132, 0.0, 0.0], [0.0, 6.132, 0.0], [0.0, 0.0, 6.132]], "supercell_ang": [[0.0, 0.0, 12.265], [12.265, 0.0, 0.0], [0.0, 12.265, 0.0]], "atoms": ["K 0.00 0.00 0.00 → -0.82 -0.82 0.82", "Ga -1.66 -1.65 -1.66 → -1.66 -1.66 -1.75", "Ga 1.66 -1.66 1.65 → 1.75 -1.66 1.66", "Ga -1.65 1.65 1.66 → -1.66 1.75 1.66", "Sb 0.00 -3.16 0.00 → 0.16 -3.32 -0.17", "Sb 0.00 0.00 3.15 → 0.16 0.17 3.32", "Sb -3.15 0.00 0.00 → -3.32 0.16 -0.17", "Ga 1.66 1.66 -1.66 → 1.48 1.48 -1.48", "Sb 0.00 3.15 0.00 → -0.03 3.07 0.03", "Sb 0.00 0.00 -3.15 → -0.03 -0.03 -3.07", "Sb 3.16 0.00 0.00 → 3.07 -0.03 0.03"]}, "run_times": ["r²SCAN single point, in the DFT code, 2 runs (65 atoms): 30 to 38 s each on 16 vCPUs (AMD EPYC).", "HSE06 single point, in the DFT code, 2 runs (65 atoms): 198 to 222 s each on 16 vCPUs (AMD EPYC).", "RPA+ single point on r²SCAN's orbitals, in the DFT code, 2 runs (65 atoms): 2,454 to 2,618 s each on 32 vCPUs (AMD EPYC).", "RPA+ single point on HSE06's orbitals, in the DFT code, 2 runs (65 atoms): 3,049 to 3,084 s each on 32 vCPUs (AMD EPYC)."]}